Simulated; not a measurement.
{"reaction": "Al(CH3CH(CH3)O)(CH3)2 + CH3C(O)OH → Al(CH3C(O)O)(CH3)2 + CH3CH(CH3)OH", "what": "Protolysis in the gas: the CH3C(O)O of CH3C(O)OH takes the place of CH3CH(CH3)O on Al, and that leaves with its H.", "abbreviations": {"CH3CH(CH3)O": "isopropoxide", "CH3C(O)O": "acetate"}, "about": "One reaction of two uncharged molecules in the gas. The first is a precursor for atomic layer or chemical vapour deposition, a fragment of one or the product of its earlier exchanges, and the other a co-reactant, etchant, by-product or radical that it may meet. Such reactions run where doses overlap, and are only analogues of those on a surface. The reaction was listed by rule, so the same pair may react faster in another way, and its molecules may never have been made. Each is taken as a monomer, though some, such as BH3 and many of Al's, dimerise. Formulas show which atoms are joined, and no multiple bonds.", "method": {"program": "PySCF 2.15.1, in Gaussian basis sets with density fitting. Elements beyond Kr have scalar-relativistic core potentials, and lighter ones no relativity.", "search": "The learned potential OrbMol-v2 searched each molecule's shapes, conformers and spins. It sought the path from random guesses with the bonds half made, and by drawing the free molecules together, and followed each saddle down on both sides. Isomers of one complex are taken to interconvert freely.", "structures": "The lowest few forms of each molecule and the lowest path's saddles were relaxed in ωB97X-D3(BJ), in def2-TZVP with def2-SVP on C and H. So were that path's intermediates, and the reactants' complex and the deepest one where the potential binds them by over 34 kJ/mol, in one whole spin. That functional also gave the harmonic vibrations (by finite differences), the dipoles, the Mayer bond orders and the Hirshfeld charges, whose free atoms are spherical, spin-restricted Hartree–Fock ones.", "energies": "Single points on those structures in def2-TZVPD, with no counterpoise correction. ωB97M-V is the main method, and each molecule has the spin that is lowest in it. Open shells are unrestricted, and so is a singlet saddle, pair's complex or molecule with a partly filled d shell, where ωB97X-D3(BJ) finds that lower. Those states were tested for stability only in that functional, from which the others start. The d⁰ molecules of Cr, Ru and Os were tested too, unless a doubt says otherwise, but are taken as open shells only where all four functionals prefer that by 8 kJ/mol or more, since exact exchange favours it. Other singlet molecules are restricted and untested. r²SCAN has no exact exchange, and usually puts barriers too low. Spin–orbit coupling is left out, but for the levels of free O, OH and halogen atoms, which are from separate first-order PBE0 runs in our DFT code.", "CCSD(T)": "On restricted Hartree–Fock orbitals with a frozen core, in def2-TZVPP, plus MP2's change on going to def2-QZVPP. It isn't extrapolated to a complete basis. Transition metals' outer s and p shells, and the d shells of Ga to Br and In to I, are correlated in these valence bases with no counterpoise correction, which overbinds their saddles and complexes (by up to 26 kJ/mol, or 39%, in a few tests in MP2).", "thermal_terms": "Ideal gases at 1 bar, of rigid rotors with unscaled harmonic vibrations, each in one conformer. The entropy of modes under about 100 cm⁻¹ is damped by Grimme's formula. All the methods share these terms.", "rates": "Transition-state theory from the free reactants over each saddle, with Eckart's tunnelling. That is in series with their meeting, as hard spheres 5 Å across, and with the products' parting, by detailed balance with such a meeting (or for a single product, with its falling apart at kT/h). They're forward rates, in the limit of high pressure, with any complex in a steady state. An error of 10 kJ/mol changes one eightfold at 300 °C. The shared entropies' error can be tenfold too, and isn't in the spread."}, "known_errors": ["Against measurements on small molecules, ωB97M-V missed three of our five marks. Its reaction enthalpies are off by 7 kJ/mol on average (8%) in 27 cases with no transition metal, which passed, and by 20 (24%) in 14 with one, which missed. Its 16 rates of abstraction are off threefold on average, which passed. Its 12 other rates are off twentyfold, and their changes between like cases by 106%, which missed. The worst are its only two of transition metals: Ti(NMe2)4 with NH3 is ten million times too slow, for no known reason, and Fe(CO)4 with H2, which changes spin, 20,000 times too fast. Its 20 activation energies are off by 7 kJ/mol (42%), which missed. In that order CCSD(T), which lacks that Ti case, is off by 6%, 16%, elevenfold, eightfold and 21%. Four more cases have no calculated rate. Nearly all the rates are of silanes and germanes, and none is of Mo, W, Ru, Rh or Ir, nor of an exchange between centres, a silylation, an addition to an oxo or a transfer of O.", "In 47 random cases with a rate, most of them small, a separate search from other random starts gave one over ten times higher in 1 (2%), by 300,000 times, and over ten times lower in 2.", "DFT refines only the potential's lowest saddle for a stage, unless that fails. "], "molecules": {"Al(CH3CH(CH3)O)(CH3)2": {"spin": "singlet", "reacting_bonds": ["Al–O 1.70 Å, order 1.14"], "charges_e": ["Al +0.61"], "dipole_D": 0.99, "symmetry_number": 1}, "CH3C(O)OH": {"spin": "singlet", "reacting_bonds": ["H–O 0.97 Å, order 0.95"], "dipole_D": 1.77, "symmetry_number": 1}, "Al(CH3C(O)O)(CH3)2": {"spin": "singlet", "reacting_bonds": ["Al–O 1.92 Å, order 0.60; summed over that group's 2 donor atoms, 1.21"], "charges_e": ["Al +0.55"], "dipole_D": 2.22, "symmetry_number": 2}, "CH3CH(CH3)OH": {"spin": "singlet", "reacting_bonds": ["H–O 0.96 Å, order 0.98"], "dipole_D": 1.7, "symmetry_number": 1}}, "reaction_enthalpy_at_298_K_kJ_mol": {"ωB97M-V": -75.0, "PW6B95-D3(BJ)": -76.8, "PBE0-D3(BJ)": -75.0, "r²SCAN-D4": -76.8, "CCSD(T)": -75.9, "range": "1.8 kJ/mol, 2% of their mean size", "signs": "agree"}, "of_which_zero_point_kJ_mol": 0.8, "reaction_entropy_at_298_K_J_mol_K": -23.8, "ωB97M-V_reaction_free_energy_at_1_bar_kJ_mol": {"100 °C": -66.8, "200 °C": -65.5, "300 °C": -64.4, "400 °C": -63.4}, "paths": [{"whole_spin": "singlet", "tries": 80, "path": "The lowest found. A lower one may exist.", "stages": [{"no_barrier": "On the potential the free reactants can fall together into the products' complex with no barrier. ωB97X-D3(BJ) single points at 29 places on that approach, from +4 to -167 kJ/mol over those molecules in their lowest spins, show none over 4 kJ/mol, though one between two of them wouldn't show, and that functional and basis tend to bind more than ωB97M-V does."}], "lowest_complexes_found": [{"what": "the products' complex", "enthalpy_over_the_free_reactants_at_298_K_kJ_mol": {"ωB97M-V": -155.1, "PW6B95-D3(BJ)": -151.9, "PBE0-D3(BJ)": -157.8, "r²SCAN-D4": -162.1, "range": "10.2 kJ/mol, 7% of their mean size", "signs": "agree"}, "entropy_at_298_K_J_mol_K": -200.7, "parting": ["Al–O 1.90 Å, order 0.60", "H–O 2.42 Å, order 0.00"], "forming": ["Al–O 1.83 Å, order 0.73; summed over that group's 2 donor atoms, 0.75", "H–O 1.03 Å, order 0.75"], "charge_on_the_first_reactants_atoms_e": 0.08}, {"what": "the reactants' complex", "enthalpy_over_the_free_reactants_at_298_K_kJ_mol": {"signs": "agree"}, "entropy_at_298_K_J_mol_K": -175.0, "parting": ["Al–O 1.73 Å, order 1.05", "H–O 0.97 Å, order 0.90"], "forming": ["Al–O 2.07 Å, order 0.34", "H–O 2.50 Å, order 0.00"], "charge_on_the_first_reactants_atoms_e": -0.24}]}], "rates": {"no_saddle": "The methods enter only by the reaction's free energy, so their agreement says nothing of the rate's error.", "°C": [100, 200, 300, 400], "log10_rate_constant_cm3_per_molecule_and_s": {"hard spheres": [-9.5, -9.4, -9.4, -9.3]}, "ωB97M-V_log10_chance_per_collision": [0.0, 0.0, 0.0, 0.0], "ωB97M-V_limited_at_300_°C_by": "the reactants' meeting, so this is only a ceiling, and the need to line up can make the real rate far lower"}, "run_times": ["search over shapes, conformers and spins, with the learned potential OrbMol-v2, 4 runs (8 to 20 atoms): 19 to 70 s each on 4 vCPUs (AMD EPYC).", "ωB97X-D3(BJ) relaxations and vibrations, and single points in four functionals, in PySCF, 2 runs (16 to 20 atoms): 726 to 766 s each on 8 vCPUs (AMD EPYC, Intel Xeon).", "ωB97X-D3(BJ) relaxations and vibrations, and single points in four functionals, in PySCF, 2 runs (8 to 12 atoms): 142 to 201 s each on 4 vCPUs (AMD EPYC).", "search for a reaction's path, with the learned potential OrbMol-v2 (28 atoms): 1,387 s on 16 vCPUs (AMD EPYC).", "ωB97X-D3(BJ) single points along a path, in PySCF (28 atoms): 298 s on 16 vCPUs (AMD EPYC).", "ωB97X-D3(BJ) relaxation of a complex, its vibrations, and single points in four functionals, in PySCF, 2 runs (28 atoms): 1,852 to 3,005 s each on 16 vCPUs (AMD EPYC).", "CCSD(T) in a triple-zeta basis, and MP2 in that and a quadruple-zeta one, in PySCF, 2 runs (16 to 20 atoms): 1,640 to 2,099 s each on 16 vCPUs (AMD EPYC, Intel Xeon).", "CCSD(T) in a triple-zeta basis, and MP2 in that and a quadruple-zeta one, in PySCF, 2 runs (8 to 12 atoms): 94 to 253 s each on 8 vCPUs (AMD EPYC, Intel Xeon)."]}